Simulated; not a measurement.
{"material": "P4/nmm LaSF(001) on F-43m ZnTe(100)", "family": "junctions of semiconductors and insulators", "design": {"substrate": "ZnTe", "film": "LaSF", "fit": 1}, "method": "One abrupt interface between two stoichiometric slabs in vacuum, at 0 K, with the film strained to the substrate. Indices are on the axes of each space group's standard setting. Each crystal was relaxed beforehand in r²SCAN+rVV10 in VASP. The learned potential PET-MAD ranked its faces and endings, and with D3 chose the arrangement, and but for magnetic metals and some other magnets set the film's thinning and inner displacements and each slab's far face, which DFT holds as they are. r²SCAN+rVV10 in our DFT code (PAW, 480 eV, dipole correction) relaxed up to 6 Å on each side of the interface, and the same atoms of each slab alone, for up to three pairs of endings. The values are those of the pair with the highest work of separation less the cost of its two cuts, which is the potential's less what the bare slabs gain in DFT. Band edges are those of the unstrained bulk crystals in HSE06, plus any spin–orbit shift from r²SCAN in VASP, lined up by the atoms' potentials in each slab's middle, and followed to the interface along any field there.", "check_against_measurements": {"summary": "The valence offsets were compared with published measurements on 103 pairs, whatever face was measured, and the conduction offsets on 40, many of them derived from measured gaps. They were 0.91 and 0.93 eV off (root mean square). Half of the valence offsets were within 0.38 eV, but 19 missed by over 1 eV, and the worst by 3.9 eV. Sorted afterwards, those with a face that is said to be made neutral by a partly filled plane, or with a warning of a field, did no better than predicting no change, and those with a gap of over 6 eV were about 1.2 eV off. The work and the dipole are unchecked. About a fifth of the library was added after this comparison: most of its magnets, ordered alloys and semimetals, every crystal of over 24 atoms, and those with Pr, Nd or a noble gas.", "properties": {"valence offset": {"bar": "missed, with a mean error in a change of 0.92 eV, against a bar of 0.35 and 1.76 for predicting no change", "least_change_taken_as_resolved": "0.95 eV"}, "conduction offset": {"bar": "missed, with a mean error in a change of 0.70 eV, against a bar of 0.35 and 1.42 for predicting no change", "least_change_taken_as_resolved": "0.95 eV"}}}, "known_limit": "Our DFT code often warns that a k-mesh, which is shifted off Γ, lacks the crystal's symmetry. For 107 bulk crystals with that warning, the HSE06 gaps were within 0.1 eV of VASP's. Its effect on the slabs is untested.", "warnings": ["Nothing tests how far the two crystals would react in time, or whether this interface could be grown. Other faces, endings or oxygen contents can give very different values."], "caution": "Some of these results are doubtful; see the notes after them.", "substrate": {"formula": "ZnTe", "space_group": "F-43m", "lattice_lengths_A": [6.085, 6.085, 6.085], "face": "(100)", "cells_in_the_ending": 2, "outer_planes_before_relaxing": "Zn, Te₂ at 1.5 Å", "on_the_relaxed_bare_face": "each element's outermost atom lies at a depth of 0.0 Å for Zn and 0.1 Å for Te", "hse06_gap_eV": 2.03, "r2scan_rvv10_gap_without_spin_orbit_coupling_eV": 1.83, "spin_orbit_coupling_included": true, "bare_ionisation_energy_eV": 5.16, "bare_electron_affinity_eV": 3.13}, "film": {"formula": "LaSF", "space_group": "P4/nmm", "lattice_lengths_A": [4.039, 4.039, 6.932], "face": "(001)", "cells_in_the_ending": 1, "outer_planes_before_relaxing": "S, La at 0.8 Å, F₂ at 2.4 Å", "on_the_relaxed_bare_face": "each element's outermost atom lies at a depth of 0.0 Å for S, 1.0 Å for La and 2.7 Å for F", "note": "The lattice lengths are the unstrained crystal's, and the bare levels the strained film's.", "hse06_gap_eV": 2.35, "r2scan_rvv10_gap_without_spin_orbit_coupling_eV": 1.82, "spin_orbit_coupling_included": true, "bare_ionisation_energy_eV": 7.12, "bare_electron_affinity_eV": 4.76}, "fit": "5 cells of LaSF(001) on 4 of ZnTe(100), with [2-10] along [01-1], in 74.1 Å² and 138 atoms; the film is strained by −4.7% and −4.7% in the plane and +5.1% along its normal", "values": {"valence_offset_eV": -2.22, "conduction_offset_eV": -1.91, "work_of_separation_J_per_m2": 0.3, "shortest_distance_across_A": 2.54, "interface_dipole_eV": -0.27, "alignment": "staggered (type II), with the lower conduction edge in LaSF and the higher valence edge in ZnTe"}, "standard_errors": {}, "definitions": {"valence_offset_eV": "The film's valence edge less the substrate's.", "conduction_offset_eV": "The film's conduction edge less the substrate's.", "work_of_separation_J_per_m2": "The energy to part the interface into two relaxed slabs, with the film still strained.", "shortest_distance_across_A": "The shortest distance between an atom of the substrate and one of the film.", "interface_dipole_eV": "How far joining raises the film's levels against the substrate's, from where a common vacuum level puts them."}, "search": ["the learned potential PET-MAD, with D3's dispersion, relaxed 32 placings of 2 pairs of endings, and has a work of separation of 0.39 J/m² for this one", "ZnTe(100) is made neutral by a partly filled outer plane, and ends, before relaxing and in 2 cells of its face, in Zn, Te₂ at 1.5 Å", "LaSF ends, before relaxing and in one cell of its face, in S, La at 0.8 Å, F₂ at 2.4 Å"], "other_endings": ["in the same DFT with ZnTe ending in Te, Zn₂ at 1.5 Å, which ranks 0.39 J/m² behind: valence offset −0.77 eV, conduction offset −0.45 eV, dipole +0.17 eV and work of separation 0.14 J/m², with a bare ionisation energy of 6.17 eV for ZnTe and S–Te nearest across (its joined cell's furthest atom, of Zn, moved 0.62 Å)"], "bonding": "shortest distance across 2.54 Å (S–Zn, the film's atom first); contacts within 1.17 times their covalent radii and 0.7 Å of both atoms' shortest: S–Zn 2.7 per nm² at 2.54 Å, La–Te 2.7 per nm² at 3.99–4.00 Å", "structure": {"cell_A": [[0.0, 8.606, 0.0], [-8.606, 0.0, 0.0], [0.0, 0.0, 51.84]], "symbols": "Zn Te Te Zn Zn Te Te Zn Zn Te Te Zn Zn Te Te Zn Zn Te Te Zn Zn Te Te Zn Zn Te Te Zn Zn Te Te Zn Zn Te Te Zn Zn Te Te Zn Zn Te Te Zn Zn Te Te Zn S La F F La S S La F F La S S La F F La S S La F F La S S La F F La S S La F F La S S La F F La S S La F F La S S La F F La S S La F F La S S La F F La S S La F F La S S La F F La S S La F F La S S La F F La S", "substrate_atoms": 48, "positions_from_the_learned_potential_A": [[-4.31, 4.31, 6.68], [-8.6, 6.18, 6.73], [-8.6, 2.44, 6.73], [-2.15, 6.45, 8.32], [-2.15, 2.15, 8.32], [-2.16, 4.3, 9.86], [-6.44, 4.3, 9.86], [-4.3, 4.3, 11.38], [0.0, 4.3, 11.38], [0.0, 6.45, 12.91], [0.0, 2.15, 12.91], [-2.15, 6.45, 14.43], [-2.15, 2.15, 14.43], [-2.15, 4.3, 15.95], [-6.45, 4.3, 15.95], [-4.3, 4.3, 17.47], [0.0, 4.3, 17.47], [-0.02, 6.45, 19.0], [-0.03, 2.16, 18.95], [-2.15, 6.46, 20.6], [-2.15, 2.15, 20.56], [-2.54, 4.28, 22.11], [-6.4, 4.24, 21.98], [-0.15, 3.91, 22.79], [-0.0, 0.01, 6.68], [-4.3, 1.87, 6.73], [-4.3, 6.74, 6.73], [-6.45, 2.15, 8.32], [-6.45, 6.46, 8.32], [-6.47, 0.0, 9.86], [-2.14, 0.0, 9.86], [0.0, 0.0, 11.38], [-4.3, 0.0, 11.38], [-4.3, 2.15, 12.91], [-4.3, 6.45, 12.91], [-6.45, 2.15, 14.43], [-6.45, 6.45, 14.43], [-6.45, 0.0, 15.95], [-2.15, 0.0, 15.95], [0.0, 0.0, 17.47], [-4.3, 0.0, 17.47], [-4.27, 2.15, 18.95], [-4.28, 6.46, 18.99], [-6.45, 2.15, 20.41], [-6.45, 6.45, 20.52], [-6.5, 0.05, 21.97], [-1.77, 0.03, 22.11], [-4.16, 0.41, 22.8], [-4.73, 7.35, 45.16], [-3.87, 1.32, 44.15], [-5.59, 0.46, 42.47], [-3.0, 8.21, 42.47], [-4.73, 7.35, 40.8], [-3.87, 1.32, 39.87], [-4.73, 7.35, 37.75], [-3.87, 1.32, 36.83], [-5.59, 0.46, 35.17], [-3.01, 8.21, 35.17], [-4.73, 7.35, 33.51], [-3.87, 1.32, 32.58], [-4.73, 7.35, 30.47], [-3.86, 1.33, 29.55], [-5.57, 0.48, 27.88], [-3.0, 8.24, 27.84], [-4.74, 7.32, 26.29], [-3.94, 1.29, 25.06], [-1.29, 0.46, 45.16], [-0.43, 3.04, 44.15], [-2.15, 2.18, 42.47], [-8.17, 1.32, 42.47], [-1.29, 0.46, 40.8], [-0.42, 3.05, 39.87], [-1.28, 0.46, 37.75], [-0.42, 3.04, 36.83], [-2.15, 2.18, 35.17], [-8.17, 1.32, 35.17], [-1.29, 0.46, 33.51], [-0.42, 3.05, 32.58], [-1.28, 0.46, 30.47], [-0.44, 3.04, 29.55], [-2.15, 2.18, 27.76], [-8.2, 1.34, 27.84], [-1.28, 0.43, 26.12], [-0.35, 3.06, 25.07], [-3.01, 3.9, 45.16], [-2.15, 6.48, 44.15], [-3.87, 5.62, 42.47], [-1.28, 4.76, 42.47], [-3.01, 3.9, 40.8], [-2.14, 6.49, 39.87], [-3.01, 3.91, 37.75], [-2.15, 6.49, 36.83], [-3.87, 5.63, 35.17], [-1.29, 4.77, 35.17], [-3.01, 3.9, 33.51], [-2.14, 6.49, 32.58], [-3.01, 3.91, 30.47], [-2.15, 6.48, 29.56], [-3.84, 5.61, 27.89], [-1.29, 4.73, 27.84], [-3.01, 3.93, 26.11], [-2.14, 6.48, 25.23], [-8.17, 5.62, 45.16], [-7.31, 8.2, 44.15], [-0.43, 7.34, 42.47], [-6.44, 6.49, 42.47], [-8.17, 5.62, 40.8], [-7.31, 8.21, 39.87], [-8.17, 5.63, 37.75], [-7.31, 8.21, 36.83], [-0.42, 7.35, 35.17], [-6.45, 6.49, 35.17], [-8.17, 5.63, 33.51], [-7.31, 8.21, 32.58], [-8.17, 5.63, 30.47], [-7.32, 8.22, 29.57], [-0.45, 7.35, 27.89], [-6.45, 6.48, 27.93], [-8.16, 5.65, 26.28], [-7.32, 8.17, 25.32], [-6.45, 2.18, 45.16], [-5.59, 4.76, 44.15], [-7.31, 3.9, 42.47], [-4.72, 3.04, 42.47], [-6.45, 2.18, 40.8], [-5.59, 4.77, 39.87], [-6.45, 2.18, 37.75], [-5.59, 4.77, 36.83], [-7.31, 3.91, 35.17], [-4.73, 3.04, 35.17], [-6.45, 2.18, 33.51], [-5.59, 4.77, 32.58], [-6.45, 2.18, 30.47], [-5.58, 4.75, 29.57], [-7.32, 3.88, 27.87], [-4.7, 3.02, 27.83], [-6.45, 2.18, 26.22], [-5.58, 4.81, 25.31]], "relaxed_positions_A": [[-4.31, 4.31, 6.68], [-8.6, 6.18, 6.73], [-8.6, 2.44, 6.73], [-2.15, 6.45, 8.32], [-2.15, 2.15, 8.32], [-2.16, 4.3, 9.86], [-6.44, 4.3, 9.86], [-4.3, 4.3, 11.38], [0.0, 4.3, 11.38], [0.0, 6.45, 12.91], [0.0, 2.15, 12.91], [-2.15, 6.45, 14.43], [-2.15, 2.15, 14.43], [-2.15, 4.3, 15.95], [-6.45, 4.3, 15.95], [-4.3, 4.3, 17.47], [0.0, 4.3, 17.47], [-0.03, 6.44, 19.01], [-0.04, 2.16, 18.96], [-2.15, 6.46, 20.62], [-2.15, 2.16, 20.56], [-2.55, 4.27, 22.16], [-6.37, 4.24, 21.99], [-0.13, 3.9, 22.72], [-0.0, 0.01, 6.68], [-4.3, 1.87, 6.73], [-4.3, 6.74, 6.73], [-6.45, 2.15, 8.32], [-6.45, 6.46, 8.32], [-6.47, 0.0, 9.86], [-2.14, 0.0, 9.86], [0.0, 0.0, 11.38], [-4.3, 0.0, 11.38], [-4.3, 2.15, 12.91], [-4.3, 6.45, 12.91], [-6.45, 2.15, 14.43], [-6.45, 6.45, 14.43], [-6.45, 0.0, 15.95], [-2.15, 0.0, 15.95], [0.0, 0.0, 17.47], [-4.3, 0.0, 17.47], [-4.26, 2.14, 18.96], [-4.27, 6.46, 19.01], [-6.46, 2.15, 20.39], [-6.45, 6.45, 20.5], [-6.54, 0.05, 21.99], [-1.75, 0.05, 22.16], [-4.17, 0.42, 22.72], [-4.73, 7.34, 45.16], [-3.87, 1.31, 44.15], [-5.59, 0.45, 42.47], [-3.0, 8.2, 42.47], [-4.73, 7.34, 40.8], [-3.87, 1.32, 39.87], [-4.73, 7.34, 37.76], [-3.87, 1.32, 36.83], [-5.59, 0.46, 35.17], [-3.01, 8.2, 35.17], [-4.73, 7.34, 33.51], [-3.87, 1.32, 32.58], [-4.73, 7.34, 30.47], [-3.86, 1.32, 29.54], [-5.58, 0.48, 27.89], [-3.0, 8.24, 27.85], [-4.73, 7.32, 26.29], [-3.94, 1.3, 25.1], [-1.29, 0.46, 45.16], [-0.43, 3.03, 44.15], [-2.15, 2.17, 42.47], [-8.17, 1.32, 42.47], [-1.29, 0.46, 40.8], [-0.43, 3.04, 39.87], [-1.29, 0.46, 37.76], [-0.43, 3.04, 36.83], [-2.15, 2.18, 35.17], [-8.17, 1.32, 35.17], [-1.29, 0.46, 33.51], [-0.43, 3.04, 32.58], [-1.29, 0.46, 30.47], [-0.44, 3.03, 29.54], [-2.15, 2.18, 27.77], [-8.2, 1.34, 27.85], [-1.29, 0.44, 26.11], [-0.35, 3.06, 25.1], [-3.01, 3.9, 45.16], [-2.15, 6.48, 44.15], [-3.87, 5.62, 42.47], [-1.28, 4.76, 42.47], [-3.01, 3.9, 40.8], [-2.15, 6.48, 39.87], [-3.01, 3.9, 37.76], [-2.15, 6.48, 36.83], [-3.87, 5.62, 35.17], [-1.29, 4.76, 35.17], [-3.01, 3.9, 33.51], [-2.15, 6.48, 32.58], [-3.01, 3.9, 30.47], [-2.15, 6.48, 29.54], [-3.84, 5.61, 27.9], [-1.29, 4.72, 27.85], [-3.01, 3.91, 26.11], [-2.15, 6.48, 25.27], [-8.17, 5.62, 45.16], [-7.31, 8.2, 44.15], [-0.43, 7.34, 42.47], [-6.45, 6.48, 42.47], [-8.17, 5.62, 40.8], [-7.31, 8.2, 39.87], [-8.17, 5.62, 37.76], [-7.31, 8.2, 36.83], [-0.43, 7.34, 35.17], [-6.45, 6.48, 35.17], [-8.17, 5.62, 33.51], [-7.31, 8.2, 32.58], [-8.17, 5.62, 30.47], [-7.32, 8.21, 29.54], [-0.45, 7.35, 27.9], [-6.45, 6.48, 27.94], [-8.17, 5.64, 26.29], [-7.32, 8.17, 25.36], [-6.45, 2.18, 45.16], [-5.59, 4.75, 44.15], [-7.31, 3.89, 42.47], [-4.72, 3.04, 42.47], [-6.45, 2.18, 40.8], [-5.59, 4.76, 39.87], [-6.45, 2.18, 37.76], [-5.59, 4.76, 36.83], [-7.31, 3.9, 35.17], [-4.73, 3.04, 35.17], [-6.45, 2.18, 33.51], [-5.59, 4.76, 32.58], [-6.45, 2.18, 30.47], [-5.58, 4.75, 29.55], [-7.32, 3.88, 27.89], [-4.7, 3.02, 27.85], [-6.45, 2.18, 26.24], [-5.58, 4.8, 25.36]], "largest_force_eV_per_A": 0.022}, "notes_on_the_results": {"warnings": ["ZnTe's bare levels, and so the dipole, are those of its partly filled plane, and may be far from a real surface's. So may the line-up, where the crystals hardly bond.", "In the slab of LaSF, the elements' potentials have shifted from the bulk's by amounts that differ by 0.44 eV, and their mean places its edges.", "Alone, the slab of ZnTe has rearranged, moving an atom of Zn by 1.4 Å. Its bare levels are that slab's, and the work is measured against it."]}, "run_times": ["structure search with the learned potential PET-MAD and D3 (138 atoms): 213 s on 16 vCPUs (Intel Xeon).", "r²SCAN+rVV10 potentials and edges of a bulk crystal in our DFT code, 2 runs (2 to 6 atoms): 4 to 9 s each on 16 vCPUs (AMD EPYC, Intel Xeon).", "HSE06 band edges of a bulk crystal in our DFT code, 2 runs (2 to 6 atoms): 19 to 26 s each on 16 vCPUs (Intel Xeon).", "r²SCAN+rVV10 relaxation of a slab in our DFT code, 5 runs (48 to 138 atoms): 31 to 437 s each on 16 vCPUs (AMD EPYC, Intel Xeon).", "r²SCAN+rVV10 single point of a slab in our DFT code, 5 runs (48 to 138 atoms): 48 to 617 s each on 16 vCPUs (AMD EPYC, Intel Xeon)."]}